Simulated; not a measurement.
{"material": "Im-3m Ta(110) on C2/m As₂Te₃(201)", "family": "metals on semiconductors and insulators", "design": {"substrate": "As2Te3", "film": "Ta", "fit": 1}, "method": "One abrupt interface between two stoichiometric slabs in vacuum, at 0 K, with the film strained to the substrate. Indices are on the axes of each space group's standard setting. Each crystal was relaxed beforehand in r²SCAN+rVV10 in VASP. The learned potential PET-MAD ranked its faces and endings, and with D3 chose the arrangement, and but for magnetic metals and some other magnets set the film's thinning and inner displacements and each slab's far face, which DFT holds as they are. r²SCAN+rVV10 in our DFT code (PAW, 480 eV, dipole correction) relaxed up to 6 Å on each side of the interface, and the same atoms of each slab alone, for up to three pairs of endings. The values are those of the pair with the highest work of separation less the cost of its two cuts, which is the potential's less what the bare slabs gain in DFT. Band edges are those of the unstrained bulk crystals in HSE06, plus any spin–orbit shift from r²SCAN in VASP, lined up by the atoms' potentials in each slab's middle, and followed to the interface along any field there.", "check_against_measurements": {"summary": "The barriers were compared with published measurements on 249 pairs, whatever face was measured and with a pair's two barriers related by its measured gap, and were 0.45 eV off for electrons and 0.53 for holes (root mean square), with the largest misses on wide gaps. Their differences between two substrates under one metal beat predicting none, though for electrons only narrowly without the gaps of over 5 eV, but those between two metals on one substrate didn't: they were 0.44 eV off against 0.38, though 70% of those measured at 0.2 eV or more had the right sign. The works were compared with those of 62 pairs, mostly from liquid drops on ceramics or glass and then raised by 28% (the median by which the solid metals' calculated surface energies exceed their liquids' measured surface tensions), and were 0.76 J/m² too high on average, most of all on nitrides, SiC and diamond, and their differences were worse than predicting none (1.04 against 0.54 J/m²). The dipole is unchecked. Where two metals' barriers were calculated to differ by 0.65 eV or more, the measured difference was typically a third of that, so a ranking of metals is the calculation's, and may not hold in real contacts. The 25 electron barriers that were calculated at 0.6 eV or less, with 1.5 eV or more for holes, were 0.5 eV too low on average. About a fifth of the library was added after this comparison: most of its magnets, ordered alloys and semimetals, every crystal of over 24 atoms, and those with Pr, Nd or a noble gas. Eleven electron barriers with those metals, seven of them Cr's, were then 0.77 eV off, or 0.43 without Cr on BN, which was 2.2 eV too low. Three more were stopped unfinished.", "properties": {"electron barrier": {"bar": "missed, with an error in a change of substrate of 0.63 eV, against a bar of 0.40 and 1.31 for predicting no change", "least_change_taken_as_resolved": "0.65 eV"}, "hole barrier": {"bar": "missed, with an error in a change of substrate of 0.80 eV, against a bar of 0.40 and 1.71 for predicting no change", "least_change_taken_as_resolved": "0.8 eV"}}, "failed": {"a barrier's change between two metals on one substrate": "an error of 0.44 eV, against a bar of 0.40 and 0.38 for predicting no change", "work of separation": "an error in a change of 1.04 J/m², against a bar of 0.45 and 0.54 for predicting no change"}}, "known_limit": "Against measurements of liquid metals on crystals with a gap, this method's works of separation did worse than predicting no change. They are those of ideal, clean faces, and can be many times the measured ones, above all on diamond, SiC and nitrides. Our DFT code often warns that a k-mesh, which is shifted off Γ, lacks the crystal's symmetry. For 107 bulk crystals with that warning, the HSE06 gaps were within 0.1 eV of VASP's. Its effect on the slabs is untested.", "warnings": ["Spin–orbit coupling may close or invert As₂Te₃'s gap, which these edges don't allow for, so they may be out by a few tenths of an eV.", "Nothing tests how far the two crystals would react in time, or whether this interface could be grown. Other faces, endings or oxygen contents can give very different values."], "caution": "Some of these results are doubtful; see the notes after them.", "substrate": {"formula": "As2Te3", "space_group": "C2/m", "lattice_lengths_A": [14.653, 4.022, 10.022], "face": "(201)", "cells_in_the_ending": 1, "outer_planes_before_relaxing": "Te, Te at 0.6 Å, AsTe at 1.3 Å, As at 1.9 Å", "on_the_relaxed_bare_face": "each element's outermost atom lies at a depth of 0.0 Å for Te and 1.4 Å for As", "hse06_gap_eV": 0.67, "r2scan_rvv10_gap_without_spin_orbit_coupling_eV": 0.57, "spin_orbit_coupling_included": true, "bare_ionisation_energy_eV": 4.99, "bare_electron_affinity_eV": 4.32}, "film": {"formula": "Ta", "space_group": "Im-3m", "lattice_lengths_A": [3.294, 3.294, 3.294], "face": "(110)", "cells_in_the_ending": 1, "outer_planes_before_relaxing": "Ta, Ta at 2.3 Å", "note": "The lattice lengths are the unstrained crystal's, and the bare levels the strained film's.", "bare_work_function_eV": 5.04}, "fit": "14 cells of Ta(110) on 2 of As₂Te₃(201), with [1-12] along [010], in 103.6 Å² and 150 atoms; the film is strained by +1.2% and −4.6% in the plane and +2.3% along its normal", "values": {"electron_barrier_eV": 0.24, "hole_barrier_eV": 0.42, "work_of_separation_J_per_m2": 2.88, "shortest_distance_across_A": 2.52, "interface_dipole_eV": 0.48}, "standard_errors": {}, "definitions": {"electron_barrier_eV": "The substrate's conduction edge less the Fermi level.", "hole_barrier_eV": "The Fermi level less the substrate's valence edge.", "work_of_separation_J_per_m2": "The energy to part the interface into two relaxed slabs, with the film still strained.", "shortest_distance_across_A": "The shortest distance between an atom of the substrate and one of the film.", "interface_dipole_eV": "How far joining raises the film's levels against the substrate's, from where a common vacuum level puts them."}, "search": ["the learned potential PET-MAD, with D3's dispersion, relaxed 32 placings, and has a work of separation of 2.82 J/m² for this one", "As₂Te₃ ends, before relaxing and in one cell of its face, in Te, Te at 0.6 Å, AsTe at 1.3 Å, As at 1.9 Å"], "other_endings": [], "bonding": "shortest distance across 2.52 Å (Ta–As, the film's atom first); contacts within 1.17 times their covalent radii and 0.7 Å of both atoms' shortest: Ta–As 5.8 per nm² at 2.52–2.68 Å, Ta–Te 21.2 per nm² at 2.69–3.36 Å", "structure": {"cell_A": [[-8.043, 0.0, 0.0], [-2.011, -12.884, 0.0], [0.0, 0.0, 48.0]], "symbols": "Te Te As Te As As Te As Te Te Te Te As Te As As Te As Te Te Te Te As Te As As Te As Te Te Te Te As Te As As Te As Te Te Te Te As Te As As Te As Te Te Te Te As Te As As Te As Te Te Te Te As Te As As Te As Te Te Te Te As Te As As Te As Te Te Ta Ta Ta Ta Ta Ta Ta Ta Ta Ta Ta Ta Ta Ta Ta Ta Ta Ta Ta Ta Ta Ta Ta Ta Ta Ta Ta Ta Ta Ta Ta Ta Ta Ta Ta Ta Ta Ta Ta Ta Ta Ta Ta Ta Ta Ta Ta Ta Ta Ta Ta Ta Ta Ta Ta Ta Ta Ta Ta Ta Ta Ta Ta Ta Ta Ta Ta Ta Ta Ta", "substrate_atoms": 80, "positions_from_the_learned_potential_A": [[-6.03, -12.17, 7.36], [-4.02, -8.79, 7.92], [-4.01, -1.55, 8.67], [-6.04, -5.15, 8.62], [-4.02, -11.18, 9.21], [-6.04, -8.05, 9.8], [-6.02, -1.14, 10.41], [-4.02, -4.76, 10.4], [-6.03, -10.43, 11.1], [-4.02, -7.06, 11.69], [-6.03, -3.83, 13.01], [-4.02, -0.46, 13.65], [-6.03, -6.16, 14.25], [-4.02, -9.83, 14.39], [-4.02, -2.9, 14.93], [-4.02, -12.61, 15.5], [-4.02, -5.69, 16.04], [-6.03, -9.36, 16.18], [-6.03, -2.17, 16.78], [-6.03, -11.69, 17.42], [-4.02, -8.46, 18.69], [-6.03, -5.09, 19.33], [-4.02, -10.79, 19.93], [-4.02, -1.57, 20.07], [-6.03, -7.53, 20.61], [-4.02, -4.36, 21.18], [-6.03, -10.32, 21.72], [-6.03, -1.1, 21.87], [-4.02, -6.8, 22.46], [-6.03, -3.43, 23.1], [-4.02, -0.73, 25.08], [-3.94, -10.0, 24.89], [-5.41, -4.19, 26.98], [-7.56, -5.47, 26.05], [-4.06, -12.33, 26.37], [-5.98, -8.77, 26.03], [-7.13, -2.26, 29.05], [-5.12, -5.03, 29.25], [-6.7, -11.1, 28.96], [-4.2, -8.53, 29.1], [-2.0, -12.17, 7.36], [-8.04, -8.79, 7.92], [-8.03, -1.55, 8.67], [-2.02, -5.15, 8.62], [-8.04, -11.18, 9.21], [-2.01, -8.05, 9.8], [-2.0, -1.14, 10.41], [-8.04, -4.76, 10.4], [-2.0, -10.43, 11.1], [-8.04, -7.06, 11.69], [-2.01, -3.83, 13.01], [-8.04, -0.46, 13.65], [-2.01, -6.16, 14.25], [-8.04, -9.83, 14.39], [-8.04, -2.9, 14.93], [-8.04, -12.61, 15.5], [-8.04, -5.69, 16.04], [-2.01, -9.36, 16.18], [-2.01, -2.17, 16.78], [-2.01, -11.69, 17.42], [-8.04, -8.46, 18.69], [-2.01, -5.09, 19.33], [-8.04, -10.79, 19.93], [-8.04, -1.57, 20.07], [-2.01, -7.53, 20.61], [-8.04, -4.36, 21.18], [-2.01, -10.32, 21.72], [-2.01, -1.1, 21.87], [-8.04, -6.8, 22.46], [-2.01, -3.43, 23.1], [-8.12, -0.75, 25.12], [-7.99, -10.1, 24.94], [-1.65, -4.09, 26.9], [-3.47, -5.78, 25.99], [-8.05, -12.46, 26.39], [-1.92, -8.81, 26.13], [-2.61, -1.17, 29.09], [-1.76, -4.66, 29.25], [-2.09, -11.44, 28.94], [-7.75, -7.48, 29.07], [-3.56, -2.09, 40.64], [-4.85, -3.01, 38.37], [-3.56, -2.09, 35.97], [-4.88, -3.02, 33.65], [-3.64, -2.15, 31.39], [-6.15, -3.93, 40.64], [-7.44, -4.85, 38.37], [-6.14, -3.93, 35.97], [-7.45, -4.85, 33.6], [-6.2, -3.88, 31.27], [-0.83, -3.01, 40.64], [-2.12, -3.93, 38.37], [-0.83, -3.01, 35.97], [-2.12, -3.91, 33.56], [-0.89, -3.01, 31.09], [-6.0, -6.69, 40.64], [-7.29, -7.61, 38.37], [-6.0, -6.69, 35.97], [-7.27, -7.59, 33.54], [-5.96, -6.68, 31.06], [-8.73, -5.77, 40.64], [-1.98, -6.69, 38.37], [-8.73, -5.77, 35.97], [-1.95, -6.67, 33.65], [-8.7, -5.81, 31.22], [-3.42, -4.85, 40.64], [-4.71, -5.77, 38.37], [-3.42, -4.85, 35.97], [-4.72, -5.78, 33.56], [-3.44, -4.83, 31.18], [-5.86, -9.45, 40.64], [-7.15, -10.37, 38.37], [-5.86, -9.45, 35.97], [-7.15, -10.36, 33.56], [-5.88, -9.47, 31.13], [-8.59, -8.53, 40.64], [-1.84, -9.45, 38.37], [-8.59, -8.53, 35.97], [-1.86, -9.45, 33.64], [-8.65, -8.59, 31.37], [-3.27, -7.61, 40.64], [-4.57, -8.53, 38.37], [-3.27, -7.61, 35.97], [-4.59, -8.54, 33.55], [-3.19, -7.54, 31.4], [-5.72, -12.21, 40.64], [-5.0, -0.25, 38.37], [-5.71, -12.21, 35.97], [-4.97, -0.24, 33.63], [-5.68, -12.27, 31.23], [-8.44, -11.29, 40.64], [-9.74, -12.21, 38.37], [-8.44, -11.29, 35.97], [-9.74, -12.21, 33.56], [-8.43, -11.29, 31.2], [-3.13, -10.37, 40.64], [-4.42, -11.29, 38.37], [-3.13, -10.37, 35.97], [-4.42, -11.29, 33.57], [-3.14, -10.31, 31.23], [-6.29, -1.17, 40.64], [-7.58, -2.09, 38.37], [-6.29, -1.17, 35.97], [-7.6, -2.1, 33.54], [-6.23, -1.1, 31.34], [-0.98, -0.25, 40.64], [-2.27, -1.17, 38.37], [-0.97, -0.25, 35.97], [-2.25, -1.15, 33.54], [-0.93, -0.21, 31.11]], "relaxed_positions_A": [[-6.03, -12.17, 7.36], [-4.02, -8.79, 7.92], [-4.01, -1.55, 8.67], [-6.04, -5.15, 8.62], [-4.02, -11.18, 9.21], [-6.04, -8.05, 9.8], [-6.02, -1.14, 10.41], [-4.02, -4.76, 10.4], [-6.03, -10.43, 11.1], [-4.02, -7.06, 11.69], [-6.03, -3.83, 13.01], [-4.02, -0.46, 13.65], [-6.03, -6.16, 14.25], [-4.02, -9.83, 14.39], [-4.02, -2.9, 14.93], [-4.02, -12.61, 15.5], [-4.02, -5.69, 16.04], [-6.03, -9.36, 16.18], [-6.03, -2.17, 16.78], [-6.03, -11.69, 17.42], [-4.02, -8.46, 18.69], [-6.03, -5.09, 19.33], [-4.02, -10.79, 19.93], [-4.02, -1.57, 20.07], [-6.03, -7.53, 20.61], [-4.02, -4.36, 21.18], [-6.03, -10.32, 21.72], [-6.03, -1.1, 21.87], [-4.02, -6.8, 22.46], [-6.03, -3.43, 23.1], [-4.02, -0.73, 24.97], [-3.94, -9.88, 24.9], [-5.36, -4.21, 26.94], [-7.43, -5.59, 26.03], [-4.03, -12.31, 26.25], [-5.97, -8.73, 26.18], [-7.17, -2.22, 29.06], [-5.12, -5.0, 29.22], [-6.67, -11.16, 28.92], [-4.18, -8.52, 29.13], [-2.0, -12.17, 7.36], [-8.04, -8.79, 7.92], [-8.03, -1.55, 8.67], [-2.02, -5.15, 8.62], [-8.04, -11.18, 9.21], [-2.01, -8.05, 9.8], [-2.0, -1.14, 10.41], [-8.04, -4.76, 10.4], [-2.0, -10.43, 11.1], [-8.04, -7.06, 11.69], [-2.01, -3.83, 13.01], [-8.04, -0.46, 13.65], [-2.01, -6.16, 14.25], [-8.04, -9.83, 14.39], [-8.04, -2.9, 14.93], [-8.04, -12.61, 15.5], [-8.04, -5.69, 16.04], [-2.01, -9.36, 16.18], [-2.01, -2.17, 16.78], [-2.01, -11.69, 17.42], [-8.04, -8.46, 18.69], [-2.01, -5.09, 19.33], [-8.04, -10.79, 19.93], [-8.04, -1.57, 20.07], [-2.01, -7.53, 20.61], [-8.04, -4.36, 21.18], [-2.01, -10.32, 21.72], [-2.01, -1.1, 21.87], [-8.04, -6.8, 22.46], [-2.01, -3.43, 23.1], [-8.11, -0.74, 24.99], [-7.99, -10.0, 24.98], [-1.57, -4.17, 26.87], [-3.39, -5.89, 25.96], [-8.06, -12.44, 26.3], [-1.95, -8.66, 26.21], [-2.63, -1.2, 29.11], [-1.73, -4.75, 29.22], [-2.11, -11.4, 28.91], [-7.74, -7.58, 29.11], [-3.56, -2.09, 40.66], [-4.86, -3.01, 38.39], [-3.56, -2.09, 35.99], [-4.9, -3.02, 33.67], [-3.66, -2.17, 31.41], [-6.15, -3.93, 40.66], [-7.44, -4.85, 38.39], [-6.15, -3.93, 35.99], [-7.45, -4.85, 33.62], [-6.24, -3.9, 31.23], [-0.84, -3.01, 40.66], [-2.13, -3.93, 38.39], [-0.83, -3.01, 35.99], [-2.14, -3.92, 33.59], [-0.92, -3.03, 31.12], [-6.01, -6.69, 40.66], [-7.3, -7.61, 38.39], [-6.0, -6.69, 35.99], [-7.26, -7.62, 33.59], [-5.93, -6.68, 31.09], [-8.73, -5.77, 40.66], [-1.98, -6.69, 38.39], [-8.73, -5.77, 35.99], [-1.94, -6.68, 33.68], [-8.66, -5.81, 31.21], [-3.42, -4.85, 40.66], [-4.71, -5.77, 38.39], [-3.42, -4.85, 35.99], [-4.71, -5.78, 33.58], [-3.43, -4.85, 31.14], [-5.86, -9.45, 40.66], [-7.15, -10.37, 38.39], [-5.86, -9.45, 35.99], [-7.15, -10.37, 33.59], [-5.94, -9.49, 31.12], [-8.59, -8.53, 40.66], [-1.84, -9.45, 38.39], [-8.59, -8.53, 35.99], [-1.87, -9.46, 33.67], [-8.66, -8.63, 31.41], [-3.28, -7.61, 40.66], [-4.57, -8.53, 38.39], [-3.28, -7.61, 35.99], [-4.6, -8.52, 33.6], [-3.18, -7.53, 31.43], [-5.72, -12.22, 40.66], [-5.0, -0.25, 38.39], [-5.72, -12.21, 35.99], [-4.97, -0.24, 33.65], [-5.64, -12.25, 31.21], [-8.45, -11.3, 40.66], [-9.74, -12.21, 38.39], [-8.45, -11.29, 35.99], [-9.73, -12.22, 33.57], [-8.43, -11.3, 31.15], [-3.13, -10.38, 40.66], [-4.42, -11.29, 38.39], [-3.13, -10.37, 35.99], [-4.42, -11.3, 33.61], [-3.19, -10.35, 31.2], [-6.29, -1.17, 40.66], [-7.58, -2.09, 38.39], [-6.29, -1.17, 35.99], [-7.62, -2.08, 33.58], [-6.23, -1.09, 31.35], [-0.98, -0.25, 40.66], [-2.27, -1.17, 38.39], [-0.98, -0.25, 35.99], [-2.24, -1.18, 33.59], [-0.89, -0.22, 31.1]], "largest_force_eV_per_A": 0.036}, "notes_on_the_results": {"warnings": ["The joined cell has rearranged, moving an atom of As in As₂Te₃ by 2.6 Å, and another search could end elsewhere.", "The crystals have begun to react or mix, and the values include that. These atoms have lost at least half of their shortest bonds to their own crystal, and are bonded to the other: 2 As of As₂Te₃ (from Te to Ta) and 4 Te of As₂Te₃ (from As to Ta)."]}, "run_times": ["structure search with the learned potential PET-MAD and D3 (150 atoms): 292 s on 16 vCPUs (AMD EPYC).", "r²SCAN+rVV10 potentials and edges of a bulk crystal in our DFT code (10 atoms): 6 s on 16 vCPUs (AMD EPYC).", "HSE06 band edges of a bulk crystal in our DFT code (10 atoms): 19 s on 16 vCPUs (AMD EPYC).", "r²SCAN+rVV10 relaxation of a slab in our DFT code, 3 runs (70 to 150 atoms): 87 to 971 s each on 16 vCPUs (Intel Xeon).", "r²SCAN+rVV10 single point of a slab in our DFT code (150 atoms): 353 s on 60 vCPUs (Intel Xeon).", "r²SCAN+rVV10 single point of a slab in our DFT code, 2 runs (70 to 80 atoms): 130 to 139 s each on 16 vCPUs (AMD EPYC, Intel Xeon)."]}